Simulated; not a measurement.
{"formula": "AgAsO4", "space_group": "C2/c", "property": "lattice thermal conductivity", "of": {"temperature_K": 600}, "method": {"name": "the phonons' Boltzmann equation with three-phonon, four-phonon and isotope scattering, and wave-like tunnelling between branches, on forces from r²SCAN", "program": "The DFT code, phono3py 4.13 and FourPhonon 1.3, with our own scripts for the force constants", "known_error": "In our test of r²SCAN near 300 K on 44 crystals that are bonded in three dimensions, it lay typically 13% above single crystals' measured values and 50% above polycrystals', and one in ten was off by a factor of 2."}, "notes": ["The crystal is taken as perfectly ordered, and any mixing of its elements on one kind of site, as in a solid solution, would usually lower the conductivity, and greatly if their masses differ widely.", "The conductivity is a mean over directions, for the perfect lattice as it is at 0 K, whether or not that survives to this temperature.", "The force constants were fitted to the forces in 118 randomly displaced supercells, with Born charges found by perturbation theory with r²SCAN.", "The strongest bonds set the cubic forces' share, which says little of a loosely held atom.", "The carriers' medians are weighted by the heat that each mode carries, and that of the free path needn't be the product of the other two. These medians follow whichever modes still carry the heat, so more scattering can raise them.", "The carriers' speed along a direction is only its part that way, and the figures that name no direction are of the mean.", "Branches are counted from the lowest at each wavevector.", "The phonons' mesh has 630 wavevectors, and a listed mode's share of the heat is that of all its equivalent wavevectors together. The modes nearest Γ also stand for the longer waves that the mesh misses, so their shares, and those of the lowest frequencies, depend on the mesh. The four-phonon rates are sampled at random, so the lifetime and share of a mode that is scattered mostly that way can be far off.", "Tunnelling between branches is in the conductivity, and is left out of the shares of the heat and of the medians.", "An element's sites are numbered in the order in which the structure lists them.", "Wavevectors q are in the reciprocal axes of the conventional cell.", "The remaining notes are on the crystal's structure and ground state.", "In our tests on oxides and fluorides of Cu or Ag that is beyond divalent, the gap in r²SCAN was typically 45 to 65% narrower than HSE06's, which may itself be too wide."], "values": {"conductivity_W_per_m_K": 4.2, "conductivity_by_axis_W_per_m_K": {"a": 5.9, "b": 2.0, "c": 4.8}, "principal_conductivities_W_per_m_K": [2.0, 4.5, 6.1], "isotopically_pure_conductivity_W_per_m_K": 4.2, "conductivity_in_100_nm_grains_W_per_m_K": 3.3, "conductivity_by_axis_within_one_100_nm_grain_W_per_m_K": {"a": 4.7, "b": 1.6, "c": 3.9}, "frequency_below_which_heat_is_carried_in_100_nm_grains_cm-1": {"50%": 68, "90%": 217}, "percent_of_heat_by_the_lowest_three_branches_in_100_nm_grains": 57, "lattice_thermal_diffusivity_mm2_per_s": 1.7, "isochoric_heat_capacity_MJ_per_m3_K": 2.51, "heat_carriers": {"median_free_path_nm": 17, "median_speed_km_per_s": 2.5, "median_lifetime_ps": 6.4, "percent_of_heat_capacity_that_carries_half_the_heat": 1.7}, "heat_carriers_along_the_best_direction": {"median_speed_km_per_s": 2.2, "median_lifetime_ps": 7.3, "percent_of_heat_capacity_that_carries_half_the_heat": 0.87}, "heat_carriers_along_the_worst_direction": {"median_speed_km_per_s": 1.5, "median_lifetime_ps": 9.2, "percent_of_heat_capacity_that_carries_half_the_heat": 0.56}, "frequency_below_which_heat_is_carried_cm-1": {"50%": 52, "90%": 195}, "percent_of_heat_by_frequency_cm-1": {"0 to 50": 48, "50 to 100": 24, "100 to 150": 12, "150 to 200": 7, "200 to 250": 4, "250 to 300": 2, "over 300": 4}, "percent_of_heat_by_branch": {"1": 17, "2": 24, "3": 25, "4": 3, "5": 6, "6": 5, "7 to 36": 20}, "modes_that_carry_the_most_heat": [{"branch": 3, "at": "q = (0, 0, 1/7)", "equivalent_wavevectors": 2, "frequency_cm-1": 24, "speed_km_per_s": 4.8, "lifetime_ps": 42, "percent_of_heat": 2.9}, {"branch": 3, "at": "q = (1/5, 0, 0)", "equivalent_wavevectors": 2, "frequency_cm-1": 34, "speed_km_per_s": 4.6, "lifetime_ps": 23, "percent_of_heat": 2.2}, {"branch": 2, "at": "q = (1/5, 1/9, 0)", "equivalent_wavevectors": 4, "frequency_cm-1": 29, "speed_km_per_s": 3.2, "lifetime_ps": 22, "percent_of_heat": 1.5}, {"branch": 2, "at": "q = (1/5, 0, 0)", "equivalent_wavevectors": 2, "frequency_cm-1": 23, "speed_km_per_s": 2.9, "lifetime_ps": 37, "percent_of_heat": 1.4}, {"branch": 2, "at": "q = (0, 1/9, 1/7)", "equivalent_wavevectors": 4, "frequency_cm-1": 26, "speed_km_per_s": 3.1, "lifetime_ps": 24, "percent_of_heat": 1.3}, {"branch": 3, "at": "q = (0, 1/9, 1/7)", "equivalent_wavevectors": 4, "frequency_cm-1": 28, "speed_km_per_s": 3.2, "lifetime_ps": 23, "percent_of_heat": 1.3}, {"branch": 3, "at": "q = (1/5, 1/9, 0)", "equivalent_wavevectors": 4, "frequency_cm-1": 39, "speed_km_per_s": 3.5, "lifetime_ps": 15, "percent_of_heat": 1.3}, {"branch": 3, "at": "q = (1/5, 1/9, −1/7)", "equivalent_wavevectors": 4, "frequency_cm-1": 52, "speed_km_per_s": 4.6, "lifetime_ps": 9.7, "percent_of_heat": 1.2}], "heat_capacity_weighted_anharmonic_linewidth_percent_of_frequency": 3.4, "that_linewidth_without_four_phonon_scattering_percent": 2.2, "cubic_forces_at_classical_thermal_displacements_percent_of_harmonic": 22, "four_phonon_percent_of_heat_carrying_phonons_scattering": 28, "tunnelling_percent_of_conductivity": 11}, "structure": {"cell": {"a": 8.076, "b": 5.848, "c": 7.663, "beta": 96.52}, "sites": [["Ag", "4c", 0.25, 0.25, 0], ["As", "4e", 0, 0.0721, 0.25], ["O", "8f", 0.0197, 0.2355, 0.0696], ["O", "8f", 0.1817, 0.0764, 0.7803]], "relaxed_in": "r²SCAN", "starting_structure": "a guess, made by putting other elements into another crystal's structure, and relaxing or resizing it with learned potentials"}, "ground_state": {"method": "r²SCAN", "program": "dft", "energy_above_hull_meV_per_atom": 75, "magnetic_order": "none"}, "notes_on_the_results": {"notes": ["The direction of the lowest principal value lies along b.", "The conductivity would be 40% higher without four-phonon scattering, and unchanged in the relaxation-time approximation.", "Our own correction for the longest sound waves, which phono3py's mesh samples poorly, gives 10% of the conductivity.", "The grains' walls are taken to scatter every phonon. The conductivity in grains includes 0.45 W/(m K) of tunnelling, which was calculated again with the walls' scattering added to the modes' widths. The values by axis within one grain include tunnelling.", "Tunnelling isn't calculated again for the mean values without four-phonon scattering and with one isotope of each element, but is held at 0.45 W/(m K).", "By the fitted force constants, the lowest optical mode at Γ is 96 cm⁻¹, moving the atoms mostly along b, with 76% of its kinetic energy on Ag and 19% on O (12% on O1); and the lowest mode of the waves that double the cell, at q = (0, 0, 1/2), is 33 cm⁻¹, with 37% of its kinetic energy on As, 32% on O (17% on O2 and 16% on O1) and 30% on Ag. Under 40 cm⁻¹ the fit can be off by tens of cm⁻¹, and can hide a weak instability. A mode can be low because its atoms are heavy, so these shares needn't show which atom is held most loosely.", "A separate calculation of its harmonic spectrum, by frozen waves, found no imaginary mode at its own wavevectors."]}, "run_times": {"this_property": ["Drawing of randomly displaced supercells: 2 s on 4 vCPUs (AMD EPYC).", "r²SCAN single point, 108 runs: from 7 s (60 atoms, 6 k-points) to 21 s (60 atoms, 18 k-points) on 16 vCPUs, summing to 22 min.", "r²SCAN single point, 14 runs (36 atoms): from 11 s (2×2×2 k-mesh) to 25 s (12 k-points) on 4 vCPUs (AMD EPYC), summing to 4.3 min.", "r²SCAN DFPT permittivity and Born charges with their ground state (12 atoms, 96 k-points, further k-points of its own for the field's response): 20 s on 16 vCPUs (AMD EPYC).", "phono3py and FourPhonon, phonon Boltzmann transport with three-phonon scattering and randomly sampled four-phonon processes, after a fit of force constants to given forces (12 atoms, 630 three-phonon q-points): 5.4 min on 16 vCPUs (AMD EPYC).", "Together these used 7.6 vCPU-hours."]}}